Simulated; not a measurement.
{"what": "One Ar atom of 50 eV hits a monolayer of MoS₂, at 75° from the normal, as an ion from a plasma would", "aimed_at": "point 2 of an evenly scattered sequence, travelling at 36° from the x axis", "series": "Other records change one of the energy, the projectile, the angle, the aim and the surface.", "method": "Born–Oppenheimer dynamics on r²SCAN forces from plane-wave PAW DFT in VASP, at a cutoff of 400 eV, with the PAW files S_GW, Mo_sv_GW and Ar_GW, the Γ point, Gaussian smearing of 0.08 eV and no dipole correction. Our script moved the atoms by velocity Verlet, with a varying time step. The slab was relaxed in r²SCAN, to forces of 0.01 eV/Å, and starts at rest, with no thermal or zero-point motion. The Ar arrives as a neutral atom with 50 eV far from the surface, and stands for an ion that has been neutralised on its way in. Atoms over 7.1 Å to the side of the first contact have a weak friction, which takes up what would have spread sideways, unless the projectile has touched them or they're off their sites. Spin-polarised states are tried as atoms come loose. They're also tried every 70 steps while a bond is broken. If a trial's state is lower, and the atom or group that gains the moment is loose, that gets the difference back as motion, having been pulled back by too high a state. Otherwise the difference is lost. Whatever comes clear of the slab is taken out of the cell, and its energy is corrected for the rest of its way by calculating it and the slab apart. The run ends 60 fs after the last atom had 1 eV or was on its way out, or at a limit of time or steps. It goes on for up to 510 fs after the hardest collision while a halogen, or a projectile heavier than He, is driven in and most of the energy is potential, since it may then rebound. If a bond has changed, or the slab has gained or lost an atom, it's then relaxed with its back held, which is a sudden quench.", "surface": "The sheet has the bulk crystal's lattice, and hangs free. For this impact it was repeated sideways, to 2.25 times the area. The cell is Mo₃₆S₇₂, over 314 Å², and 3.1 Å thick.", "known_errors": "This is one trajectory, and no yield or mean. The first collision changes smoothly with the aim and the energy, but what leaves and what damage stays can change wholly with a shift of a few tenths of an Å, as a real surface's vibrations would bring. The surface is undamaged, where one under a plasma is soon disordered. The electrons stay in their ground state, so an ion's neutralisation energy and any heating of the electrons are left out. The usual cells' sizes and frictions were tested with the learned potential NEP89 and a ZBL repulsion, on 780 impacts of Ar at 25 to 75 eV on 13 surfaces, against cells of about 800 to 1,500 atoms, which for the amorphous ones were wider but no deeper. The projectile's fate was the same in 97%, and the energy that it kept differed by a mean 0.4% of the impact's. Where either cell lost an atom off its top, both lost as many in about 70%. The counts of broken bonds differed by 28% of their mean. The sheet has no substrate, which would stiffen it, and could catch or send back what passes through. This sort of impact hasn't been checked against measurements.", "doubts": ["Some of these results are doubtful; see the notes after them."], "depths": "Depths count down from the host's top, which is the highest atom of its own elements in the slab at rest, outside any loose molecule, and are negative above that. Bonds are judged by distance.", "first_atoms_near_the_line_of_flight_in_r²SCAN": [{"atom": "S", "depth_Å": 0.0, "off_the_line_by_Å": 1.74, "bonded_to": "3 Mo", "its_shortest_bond_Å": 2.4, "Bader_charge_e": -0.65}, {"atom": "S", "depth_Å": 0.0, "off_the_line_by_Å": 1.81, "bonded_to": "3 Mo", "its_shortest_bond_Å": 2.4, "Bader_charge_e": -0.65}, {"atom": "S", "depth_Å": 0.0, "off_the_line_by_Å": 1.92, "bonded_to": "3 Mo", "its_shortest_bond_Å": 2.4, "Bader_charge_e": -0.65}, {"atom": "S", "depth_Å": 0.0, "off_the_line_by_Å": 0.34, "bonded_to": "3 Mo", "its_shortest_bond_Å": 2.4, "Bader_charge_e": -0.65}], "outcome_in_r²SCAN": "The Ar is reflected, and keeps 46.73 eV (93.5% of its energy). Nothing else leaves within 188 fs. No bond is left broken or new.", "the_trajectory_in_r²SCAN": {"fs": 188, "steps": 165, "the_projectile's_greatest_depth_Å": -1.84, "its_closest_approaches_Å": {"S": 2.02}, "what_came_clear": [{"what": "Ar", "through": "the top", "clear_after_fs": 127, "kinetic_energy_far_away_eV": 46.73, "degrees_from_the_normal": 76, "turned_by_degrees": 29, "cost_of_the_rest_of_its_way_when_taken_out_eV": 0.02}], "greatest_kinetic_energy_of_one_of_the_slab's_atoms_eV": {"S": {"in_the_trajectory": 1.33, "from_a_head-on_collision_of_two_free_atoms": 49.4}, "Mo": {"in_the_trajectory": 0.35, "from_a_head-on_collision_of_two_free_atoms": 41.51}}, "where_the_energy_is_at_the_end_eV": {"the_motion_of_all_that_left": 46.73, "the_motion_of_all_that_stayed": 1.42, "potential_energy": 2.13, "taken_up_by_friction": 0.15, "lost_by_the_total's_error": -0.42}, "some_steps": {"columns": ["fs", "the projectile's depth, Å", "its kinetic energy, eV", "its nearest atom, Å", "the slab's kinetic energy, eV", "the potential energy, eV"], "rows": [[0.8, -3.49, 50.02, "S 3.76", 0.0, -0.02], [5.0, -3.33, 50.01, "S 3.48", 0.0, -0.01], [9.2, -3.16, 49.99, "S 3.31", 0.0, 0.02], [13.4, -2.99, 49.99, "S 3.26", 0.0, 0.04], [17.6, -2.82, 49.94, "S 3.16", 0.0, 0.08], [21.8, -2.66, 49.77, "S 2.85", 0.0, 0.27], [26.0, -2.5, 49.53, "S 2.67", 0.01, 0.52], [30.2, -2.34, 49.45, "S 2.67", 0.03, 0.58], [44.6, -1.91, 45.45, "S 2.02", 0.62, 4.07], [51.6, -1.85, 46.42, "S 2.38", 1.37, 2.36], [77.8, -2.1, 44.92, "S 2.20", 2.01, 3.33], [99.6, -2.83, 46.53, "S 3.07", 1.39, 2.39], [125.6, -3.8, 46.74, "S 3.99", 1.77, 1.86], [167.1, null, null, null, 2.04, 1.53]]}}, "the_hardest_collision": {"about": "The step with the greatest force on the projectile, before anything had left. Its potential energy counts from the slab at rest and the projectile far away, and is a single point in each method on r²SCAN's structures.", "fs": 44.6, "depth_Å": -1.91, "nearest_atom": "S", "distance_Å": 2.02, "r²SCAN_force_eV_per_Å": 10.7, "the_projectile's_kinetic_energy_eV": 45.45, "potential_energy_eV": {"r²SCAN": 4.07, "r²SCAN+rVV10": 3.94, "PBEsol": 3.66, "RPBE": 4.32}, "the_methods'_spread": "0.66 eV, which is 1% of the impact's energy"}, "starting_structure": {"about": "36 atoms at and beneath the first contact, relaxed in r²SCAN. All places are in Cartesian Å, with x and y from the aim, and z from the host's top. The line of flight crosses x = y = 0 at z = 2.00.", "cell": [[-19.039, 0.0, 0.0], [-9.52, -16.488, 0.0], [0.0, 0.0, 17.1]], "r²SCAN_gap_on_these_k-points_eV": 1.78, "atoms": ["S 0.51 0.84 0.00", "S -1.08 -1.91 0.00", "S -2.66 0.84 0.00", "S 2.10 -1.91 0.00", "S -1.08 3.59 0.00", "S -4.25 -1.91 0.00", "S 3.68 0.84 0.00", "S 0.51 -4.66 0.00", "S 2.10 3.59 0.00", "S -2.66 -4.66 0.00", "S -4.25 3.59 0.00", "S -5.83 0.84 0.00", "S 5.27 -1.91 0.00", "S 3.68 -4.66 0.00", "Mo 0.51 -0.99 -1.56", "Mo -1.08 1.75 -1.56", "Mo -2.66 -0.99 -1.56", "Mo 2.10 1.75 -1.56", "Mo -1.08 -3.74 -1.56", "Mo 3.68 -0.99 -1.56", "Mo 2.10 -3.74 -1.56", "Mo -4.25 1.75 -1.56", "Mo 0.51 4.50 -1.56", "Mo -4.25 -3.74 -1.56", "Mo -2.66 4.50 -1.56", "Mo -5.83 -0.99 -1.56", "S 0.51 0.84 -3.11", "S -1.08 -1.91 -3.11", "S -2.66 0.84 -3.11", "S 2.10 -1.91 -3.11", "S -1.08 3.59 -3.11", "S -4.25 -1.91 -3.11", "S 3.68 0.84 -3.11", "S 0.51 -4.66 -3.11", "S 2.10 3.59 -3.11", "S -2.66 -4.66 -3.11"]}, "notes_on_the_results": {"doubts": ["The total energy's final error, of 0.42 eV (under 1% of the impact's energy), is over a tenth of the little that the projectile lost."]}, "run_times": ["r²SCAN relaxation in VASP (108 atoms): 1,553 s on 32 vCPUs (AMD EPYC).", "single points of a free atom or molecule in VASP, in several spin states (r²SCAN) (1 atoms): 32 s on 16 vCPUs (AMD EPYC).", "a leg of a r²SCAN trajectory in VASP, 3 runs (109 atoms): 2,048 to 7,434 s each on 32 vCPUs (AMD EPYC).", "single points in VASP (r²SCAN, r²SCAN+rVV10, PBEsol, RPBE), 2 runs (108 to 109 atoms): 763 to 1,070 s each on 32 vCPUs (AMD EPYC, Intel Xeon).", "single points of a free atom or molecule in VASP, in several spin states (r²SCAN, r²SCAN+rVV10, PBEsol, RPBE) (1 atoms): 54 s on 16 vCPUs (AMD EPYC).", "r²SCAN single point in VASP, with Bader's charges by critic2 (108 atoms): 309 s on 32 vCPUs (AMD EPYC)."]}